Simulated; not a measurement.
{"series": "Adsorption of the fluorocarbons on Ge(100)-(2×1), with one OH and one H on each dimer, and every OH on the same side of the row", "what_changes": "the carbon frame", "about": "These values are gathered from the members' own records, and the series may have further members that aren't given here. A pair of members is compared in the methods that have both. The methods disagree on it if two put it in opposite orders, each by more than any stated margin, and it's otherwise too close to tell if one is within that margin. Signs are counted likewise. A percentage is null where the mean size is within the margin. Agreement between methods doesn't show that they're right.", "quantities": [{"quantity": "adsorption energy, in eV", "methods_and_checks": ["Plane-wave PAW DFT, with one adsorbate in a periodic slab's cell. A learned potential proposed the poses, r²SCAN+rVV10 relaxed the best, and the other functionals took its lowest structure, which they relaxed again on metals and left as it was elsewhere, so another form may be lower in them. Each value is for the lowest structure found in which the adsorbate stays whole, counted from the clean slab and the free adsorbate, and is negative for binding. A member that reacted in every start, or in effect in its lowest structure, is missing. Reactions weren't searched for and no barrier was calculated, so a member with no remark on a lower product may be only metastable too. Members can also differ in their cell, as each one's coverage shows, and unlike surfaces in their slab's thickness and in how fully they're ended."], "members": [{"member": "CF4", "note": "0.8 per nm²; no bond to the surface; its class is unchecked against measurements", "r²SCAN+rVV10": -0.27, "rev-vdW-DF2": -0.19, "RPBE-D3": -0.13, "HSE06-D3": -0.17, "ωB97M-V": -0.25}, {"member": "C4F6", "note": "0.8 per nm²; no bond to the surface; the search also met a lower product of a reaction, at -1.63 eV in r²SCAN+rVV10; its class is unchecked against measurements", "r²SCAN+rVV10": -0.45, "rev-vdW-DF2": -0.36, "RPBE-D3": -0.31, "HSE06-D3": -0.36, "ωB97M-V": -0.43}, {"member": "C4F8", "note": "0.8 per nm²; hydrogen-bonded; its class is unchecked against measurements", "r²SCAN+rVV10": -0.46, "rev-vdW-DF2": -0.35, "RPBE-D3": -0.23, "HSE06-D3": -0.3, "ωB97M-V": -0.44}], "agreement": {"margin": 0.05, "all methods": {"on_each_member's_sign": {"agree": 3, "disagree": 0}, "on_each_pair's_order": {"agree": 2, "disagree": 0, "too_close_to_tell": 1}}, "rev-vdW-DF2 against r²SCAN+rVV10": {"on_each_member's_sign": {"agree": 3, "disagree": 0}, "on_each_pair's_order": {"agree": 2, "disagree": 0, "too_close_to_tell": 1}, "mean_difference": 0.0933, "mean_absolute_difference_as_percent_of_the_mean_size": 23.7, "mean_absolute_difference_in_changes_between_members_as_percent_of_their_mean_size": 15.8}, "RPBE-D3 against r²SCAN+rVV10": {"on_each_member's_sign": {"agree": 3, "disagree": 0}, "on_each_pair's_order": {"agree": 2, "disagree": 0, "too_close_to_tell": 1}, "mean_difference": 0.17, "mean_absolute_difference_as_percent_of_the_mean_size": 43.2, "mean_absolute_difference_in_changes_between_members_as_percent_of_their_mean_size": 47.4}, "HSE06-D3 against r²SCAN+rVV10": {"on_each_member's_sign": {"agree": 3, "disagree": 0}, "on_each_pair's_order": {"agree": 2, "disagree": 0, "too_close_to_tell": 1}, "mean_difference": 0.117, "mean_absolute_difference_as_percent_of_the_mean_size": 29.7, "mean_absolute_difference_in_changes_between_members_as_percent_of_their_mean_size": 36.8}, "ωB97M-V against r²SCAN+rVV10": {"on_each_member's_sign": {"agree": 3, "disagree": 0}, "on_each_pair's_order": {"agree": 2, "disagree": 0, "too_close_to_tell": 1}, "mean_difference": 0.02, "mean_absolute_difference_as_percent_of_the_mean_size": 5.1, "mean_absolute_difference_in_changes_between_members_as_percent_of_their_mean_size": 0.0}}}]}